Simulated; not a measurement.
{"formula": "Y5TaRu6", "space_group": "Immm", "property": "Bader charges", "method": {"name": "r²SCAN, with Bader's analysis of the density", "program": "our DFT code", "known_error": "In our tests on over 100 crystals, our DFT code's and VASP's mean charges of an element differed by 0.01 e in the median, and by about 0.3 e at most, in perchlorates, where our DFT code's match a calculation with all the electrons."}, "notes": ["Sites are numbered by element in the order of the structure's list, and are given only where an element's atoms differ by 0.05 e or more.", "A Bader charge is not an oxidation state: in a salt it's usually smaller, and in an alloy it also counts how the atoms share the space.", "Our own script averages the atoms' charges, and gives any maximum of the density on a bond between two like atoms of a non-metal or metalloid to those atoms.", "Electrons between the atoms, as in an electride, count as an atom's unless the density has a maximum there.", "The values leave out spin–orbit coupling."], "values": {"mean_charges_e": {"Y": 1.51, "Ta": 1.13, "Ru": -1.45}, "charges_of_unlike_sites_e": {"Ru1": -1.32, "Ru2": -1.51}, "mean_basin_volumes_Å3": {"Y": 14.1, "Ta": 15.1, "Ru": 23.3}}, "structure": {"cell": {"a": 4.73, "b": 6.733, "c": 14.163}, "sites": [["Y", "2a", 0, 0, 0], ["Y", "4i", 0, 0, 0.3327], ["Y", "4j", 0.5, 0, 0.1653], ["Ta", "2d", 0.5, 0, 0.5], ["Ru", "4h", 0, 0.2277, 0.5], ["Ru", "8l", 0, 0.263, 0.1564]], "relaxed_in": "r²SCAN", "starting_structure": "a guess, made by putting other elements into another crystal's structure, and relaxing or resizing it with learned potentials"}, "ground_state": {"method": "r²SCAN", "program": "our DFT code", "energy_above_hull_meV_per_atom": 17, "magnetic_order": "none"}, "run_times": {"this_property": ["Our DFT code, r²SCAN single point with Bader charges (12 atoms, 432 k-points): 15 s on 16 vCPUs (AMD EPYC)."]}}